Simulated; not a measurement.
{"material": "P6/mmm YSi₂(10-11) on C2/c SnNb₂O₆(100)", "family": "metals on semiconductors and insulators", "design": {"substrate": "SnNb2O6", "film": "YSi2 P6/mmm", "fit": 1}, "method": "One abrupt interface between two stoichiometric slabs in vacuum, at 0 K, with the film strained to the substrate. Indices are on the axes of each space group's standard setting. Each crystal was relaxed beforehand in r²SCAN+rVV10 in VASP. The learned potential PET-MAD ranked its faces and endings, and with D3 chose the arrangement, and but for magnetic metals and some other magnets set the film's thinning and inner displacements and each slab's far face, which DFT holds as they are. r²SCAN+rVV10 in our DFT code (PAW, 480 eV, dipole correction) relaxed up to 6 Å on each side of the interface, and the same atoms of each slab alone, for up to three pairs of endings. The values are those of the pair with the highest work of separation less the cost of its two cuts, which is the potential's less what the bare slabs gain in DFT. Band edges are those of the unstrained bulk crystals in HSE06, plus any spin–orbit shift from r²SCAN in VASP, lined up by the atoms' potentials in each slab's middle, and followed to the interface along any field there.", "check_against_measurements": {"summary": "The barriers were compared with published measurements on 249 pairs, whatever face was measured and with a pair's two barriers related by its measured gap, and were 0.45 eV off for electrons and 0.53 for holes (root mean square), with the largest misses on wide gaps. Their differences between two substrates under one metal beat predicting none, though for electrons only narrowly without the gaps of over 5 eV, but those between two metals on one substrate didn't: they were 0.44 eV off against 0.38, though 70% of those measured at 0.2 eV or more had the right sign. The works were compared with those of 62 pairs, mostly from liquid drops on ceramics or glass and then raised by 28% (the median by which the solid metals' calculated surface energies exceed their liquids' measured surface tensions), and were 0.76 J/m² too high on average, most of all on nitrides, SiC and diamond, and their differences were worse than predicting none (1.04 against 0.54 J/m²). The dipole is unchecked. Where two metals' barriers were calculated to differ by 0.65 eV or more, the measured difference was typically a third of that, so a ranking of metals is the calculation's, and may not hold in real contacts. The 25 electron barriers that were calculated at 0.6 eV or less, with 1.5 eV or more for holes, were 0.5 eV too low on average. About a fifth of the library was added after this comparison: most of its magnets, ordered alloys and semimetals, every crystal of over 24 atoms, and those with Pr, Nd or a noble gas. Eleven electron barriers with those metals, seven of them Cr's, were then 0.77 eV off, or 0.43 without Cr on BN, which was 2.2 eV too low. Three more were stopped unfinished.", "properties": {"electron barrier": {"bar": "missed, with an error in a change of substrate of 0.63 eV, against a bar of 0.40 and 1.31 for predicting no change", "least_change_taken_as_resolved": "0.65 eV"}, "hole barrier": {"bar": "missed, with an error in a change of substrate of 0.80 eV, against a bar of 0.40 and 1.71 for predicting no change", "least_change_taken_as_resolved": "0.8 eV"}}, "failed": {"a barrier's change between two metals on one substrate": "an error of 0.44 eV, against a bar of 0.40 and 0.38 for predicting no change", "work of separation": "an error in a change of 1.04 J/m², against a bar of 0.45 and 0.54 for predicting no change"}}, "known_limit": "Against measurements of liquid metals on crystals with a gap, this method's works of separation did worse than predicting no change. They are those of ideal, clean faces, and can be many times the measured ones, above all on diamond, SiC and nitrides. Our DFT code often warns that a k-mesh, which is shifted off Γ, lacks the crystal's symmetry. For 107 bulk crystals with that warning, the HSE06 gaps were within 0.1 eV of VASP's. Its effect on the slabs is untested.", "warnings": ["Nothing tests how far the two crystals would react in time, or whether this interface could be grown. Other faces, endings or oxygen contents can give very different values."], "caution": "Some of these results are doubtful; see the notes after them.", "substrate": {"formula": "SnNb2O6", "space_group": "C2/c", "lattice_lengths_A": [17.081, 4.876, 5.55], "face": "(100)", "cells_in_the_ending": 1, "outer_planes_before_relaxing": "Sn, O₂ at 1.2 Å, O₂ at 2.4 Å, Nb₂ at 2.9 Å (the cut goes through a plane of Sn₂, and leaves it partly filled, with Sn)", "on_the_relaxed_bare_face": "each element's outermost atom lies at a depth of 0.0 Å for Sn, 0.8 Å for O and 2.4 Å for Nb", "hse06_gap_eV": 2.48, "r2scan_rvv10_gap_without_spin_orbit_coupling_eV": 1.91, "spin_orbit_coupling_included": true, "bare_ionisation_energy_eV": 5.57, "bare_electron_affinity_eV": 3.09}, "film": {"formula": "YSi2", "space_group": "P6/mmm", "lattice_lengths_A": [4.067, 4.067, 3.975], "face": "(10-11)", "cells_in_the_ending": 1, "outer_planes_before_relaxing": "Si, Y at 0.4 Å, Si at 0.9 Å, Si at 2.6 Å", "on_the_relaxed_bare_face": "each element's outermost atom lies at a depth of 0.0 Å for Si and 0.8 Å for Y", "note": "The lattice lengths are the unstrained crystal's, and the bare levels the strained film's.", "bare_work_function_eV": 4.11}, "fit": "4 cells of YSi₂(10-11) on 3 of SnNb₂O₆(100), with [11-2-3] along [001], in 81.2 Å² and 222 atoms; the film is strained by −2.3% and −3.8% in the plane and +4.2% along its normal", "values": {"electron_barrier_eV": 0.92, "hole_barrier_eV": 1.56, "work_of_separation_J_per_m2": 0.39, "shortest_distance_across_A": 3.02, "interface_dipole_eV": 0.1}, "standard_errors": {}, "definitions": {"electron_barrier_eV": "The substrate's conduction edge less the Fermi level.", "hole_barrier_eV": "The Fermi level less the substrate's valence edge.", "work_of_separation_J_per_m2": "The energy to part the interface into two relaxed slabs, with the film still strained.", "shortest_distance_across_A": "The shortest distance between an atom of the substrate and one of the film.", "interface_dipole_eV": "How far joining raises the film's levels against the substrate's, from where a common vacuum level puts them."}, "search": ["the learned potential PET-MAD, with D3's dispersion, relaxed 32 placings, and has a work of separation of 0.47 J/m² for this one", "SnNb₂O₆ ends, before relaxing and in one cell of its face, in Sn, O₂ at 1.2 Å, O₂ at 2.4 Å, Nb₂ at 2.9 Å (the cut goes through a plane of Sn₂, and leaves it partly filled, with Sn)", "YSi₂ ends, before relaxing and in one cell of its face, in Si, Y at 0.4 Å, Si at 0.9 Å, Si at 2.6 Å"], "other_endings": [], "bonding": "shortest distance across 3.02 Å (Si–Sn, the film's atom first); contacts within 1.17 times their covalent radii and 0.7 Å of both atoms' shortest: Y–Sn 2.5 per nm² at 3.15–3.41 Å", "structure": {"cell_A": [[0.0, 5.55, 0.0], [-14.629, 0.0, 0.0], [0.0, 0.0, 53.76]], "symbols": "Sn O O O O Nb Nb O O O O Nb Nb O O O O Sn Sn O O O O Nb Nb O O O O Nb Nb O O O O Sn Sn O O O O Nb Nb O O O O Nb Nb O O O O Sn Sn O O O O Nb Nb O O O O Nb Nb O O O O Sn Sn O O O O Nb Nb O O O O Nb Nb O O O O Sn Sn O O O O Nb Nb O O O O Nb Nb O O O O Sn Sn O O O O Nb Nb O O O O Nb Nb O O O O Sn Sn O O O O Nb Nb O O O O Nb Nb O O O O Sn Sn O O O O Nb Nb O O O O Nb Nb O O O O Sn Si Y Si Si Y Si Si Y Si Si Y Si Si Y Si Si Y Si Si Y Si Si Y Si Si Y Si Si Y Si Si Y Si Si Y Si Si Y Si Si Y Si Si Y Si Si Y Si Si Y Si Si Y Si Si Y Si Si Y Si", "substrate_atoms": 162, "positions_from_the_learned_potential_A": [[-8.75, 0.71, 7.4], [-7.78, 4.57, 8.17], [-7.14, 1.7, 8.29], [-9.64, 2.81, 9.34], [-4.96, 0.15, 9.25], [-8.49, 4.15, 9.81], [-6.22, 1.46, 9.84], [-7.57, 0.39, 10.74], [-7.04, 3.18, 10.71], [-9.5, 4.39, 11.71], [-5.16, 1.6, 11.77], [-8.58, 0.62, 12.61], [-6.05, 3.4, 12.61], [-7.52, 2.05, 13.07], [-7.11, 4.83, 13.07], [-9.37, 0.19, 14.27], [-5.26, 2.97, 14.27], [-6.02, 1.09, 15.5], [-8.61, 3.86, 15.5], [-5.26, 4.76, 16.74], [-9.37, 1.98, 16.74], [-7.11, 2.9, 17.94], [-7.52, 0.12, 17.94], [-6.05, 4.33, 18.4], [-8.58, 1.55, 18.4], [-5.18, 0.59, 19.25], [-9.45, 3.37, 19.25], [-7.01, 4.51, 20.3], [-7.62, 1.73, 20.3], [-6.14, 0.77, 21.15], [-8.48, 3.55, 21.15], [-5.08, 2.2, 21.61], [-9.55, 4.98, 21.61], [-6.93, 0.34, 22.81], [-7.7, 3.12, 22.81], [-8.46, 1.24, 24.04], [-6.17, 4.01, 24.04], [-7.7, 4.91, 25.28], [-6.93, 2.13, 25.28], [-9.55, 3.05, 26.48], [-5.08, 0.27, 26.48], [-8.48, 4.47, 26.93], [-6.16, 1.69, 26.92], [-7.58, 0.72, 27.86], [-7.03, 3.5, 27.79], [-9.47, 4.69, 28.84], [-5.19, 1.93, 28.83], [-8.57, 0.96, 29.76], [-5.95, 3.66, 29.67], [-7.46, 2.35, 30.27], [-7.18, 4.98, 30.25], [-9.22, 0.42, 31.4], [-5.05, 3.44, 31.27], [-8.24, 4.21, 32.03], [-3.87, 0.71, 7.4], [-2.9, 4.57, 8.17], [-2.26, 1.7, 8.29], [-4.77, 2.81, 9.34], [-0.08, 0.15, 9.25], [-3.61, 4.15, 9.81], [-1.34, 1.46, 9.84], [-2.69, 0.39, 10.74], [-2.16, 3.18, 10.71], [-4.62, 4.39, 11.71], [-0.28, 1.6, 11.77], [-3.71, 0.62, 12.61], [-1.17, 3.4, 12.61], [-2.64, 2.05, 13.07], [-2.24, 4.83, 13.07], [-4.49, 0.19, 14.27], [-0.39, 2.97, 14.27], [-1.14, 1.09, 15.5], [-3.74, 3.86, 15.5], [-0.39, 4.76, 16.74], [-4.49, 1.98, 16.74], [-2.24, 2.9, 17.94], [-2.64, 0.12, 17.94], [-1.17, 4.33, 18.4], [-3.71, 1.55, 18.4], [-0.31, 0.59, 19.25], [-4.57, 3.37, 19.25], [-2.13, 4.51, 20.3], [-2.75, 1.73, 20.3], [-1.27, 0.77, 21.15], [-3.61, 3.55, 21.15], [-0.2, 2.2, 21.61], [-4.67, 4.98, 21.61], [-2.05, 0.34, 22.81], [-2.83, 3.12, 22.81], [-3.58, 1.24, 24.04], [-1.3, 4.01, 24.04], [-2.83, 4.91, 25.28], [-2.05, 2.13, 25.28], [-4.67, 3.05, 26.48], [-0.2, 0.27, 26.48], [-3.61, 4.47, 26.92], [-1.26, 1.7, 26.92], [-2.7, 0.7, 27.84], [-2.16, 3.48, 27.78], [-4.61, 4.7, 28.8], [-0.3, 1.89, 28.86], [-3.7, 0.99, 29.68], [-1.13, 3.65, 29.66], [-2.62, 2.35, 30.22], [-2.36, 4.99, 30.31], [-4.49, 0.56, 31.29], [-0.27, 3.29, 31.22], [-3.49, 4.5, 32.06], [-13.63, 0.71, 7.4], [-12.65, 4.57, 8.17], [-12.02, 1.7, 8.29], [-14.52, 2.81, 9.34], [-9.83, 0.15, 9.25], [-13.36, 4.15, 9.81], [-11.09, 1.46, 9.84], [-12.44, 0.39, 10.74], [-11.92, 3.18, 10.71], [-14.38, 4.39, 11.71], [-10.03, 1.6, 11.77], [-13.46, 0.62, 12.61], [-10.92, 3.4, 12.61], [-12.39, 2.05, 13.07], [-11.99, 4.83, 13.07], [-14.24, 0.19, 14.27], [-10.14, 2.97, 14.27], [-10.89, 1.09, 15.5], [-13.49, 3.86, 15.5], [-10.14, 4.76, 16.74], [-14.24, 1.98, 16.74], [-11.99, 2.9, 17.94], [-12.39, 0.12, 17.94], [-10.92, 4.33, 18.4], [-13.46, 1.55, 18.4], [-10.06, 0.59, 19.25], [-14.32, 3.37, 19.25], [-11.88, 4.51, 20.3], [-12.5, 1.73, 20.3], [-11.02, 0.77, 21.15], [-13.36, 3.55, 21.15], [-9.96, 2.2, 21.61], [-14.43, 4.98, 21.61], [-11.8, 0.34, 22.81], [-12.58, 3.12, 22.81], [-13.33, 1.24, 24.04], [-11.05, 4.01, 24.04], [-12.58, 4.91, 25.28], [-11.8, 2.13, 25.28], [-14.43, 3.05, 26.48], [-9.96, 0.27, 26.48], [-13.35, 4.48, 26.94], [-11.04, 1.69, 26.93], [-12.46, 0.72, 27.84], [-11.9, 3.49, 27.8], [-14.36, 4.7, 28.83], [-10.05, 1.89, 28.87], [-13.46, 0.94, 29.77], [-10.82, 3.64, 29.68], [-12.38, 2.36, 30.25], [-12.04, 5.0, 30.23], [-14.09, 0.42, 31.42], [-9.97, 3.32, 31.29], [-13.15, 4.12, 31.98], [-2.38, 3.3, 46.36], [-3.48, 0.66, 45.55], [-4.53, 3.46, 45.47], [-1.34, 0.52, 43.49], [-2.4, 3.36, 43.08], [-3.46, 0.6, 42.57], [-4.02, 2.11, 40.86], [-1.41, 0.72, 40.36], [-2.45, 3.49, 39.86], [-3.02, 4.98, 38.14], [-4.06, 2.21, 37.67], [-1.47, 0.88, 37.21], [-1.97, 2.18, 35.31], [-13.99, 0.85, 35.09], [-4.1, 2.27, 34.35], [-6.04, 1.91, 46.36], [-7.14, 4.82, 45.55], [-8.19, 2.07, 45.47], [-4.99, 4.68, 43.49], [-6.06, 1.97, 43.08], [-7.11, 4.77, 42.57], [-7.68, 0.72, 40.86], [-5.07, 4.88, 40.36], [-6.11, 2.1, 39.86], [-6.67, 3.57, 38.12], [-7.72, 0.82, 37.68], [-5.14, 5.03, 37.2], [-5.63, 0.79, 35.3], [-3.01, 4.95, 35.14], [-7.77, 0.94, 34.38], [-9.7, 0.52, 46.36], [-10.8, 3.43, 45.55], [-11.85, 0.68, 45.47], [-8.65, 3.29, 43.49], [-9.72, 0.58, 43.08], [-10.77, 3.38, 42.57], [-11.33, 4.88, 40.86], [-8.72, 3.49, 40.36], [-9.77, 0.72, 39.86], [-10.31, 2.21, 38.14], [-11.36, 4.99, 37.71], [-8.78, 3.65, 37.18], [-9.31, 5.04, 35.37], [-6.71, 3.6, 35.01], [-11.4, 5.06, 34.31], [-13.35, 4.68, 46.36], [-14.45, 2.04, 45.55], [-0.87, 4.84, 45.47], [-12.31, 1.91, 43.49], [-13.38, 4.74, 43.08], [-14.43, 1.99, 42.57], [-0.36, 3.49, 40.86], [-12.38, 2.1, 40.36], [-13.43, 4.88, 39.86], [-13.98, 0.82, 38.14], [-0.4, 3.6, 37.7], [-12.42, 2.24, 37.2], [-12.93, 3.66, 35.43], [-10.34, 2.24, 35.06], [-0.41, 3.71, 34.43]], "relaxed_positions_A": [[-8.75, 0.71, 7.4], [-7.78, 4.57, 8.17], [-7.14, 1.7, 8.29], [-9.64, 2.81, 9.34], [-4.96, 0.15, 9.25], [-8.49, 4.15, 9.81], [-6.22, 1.46, 9.84], [-7.57, 0.39, 10.74], [-7.04, 3.18, 10.71], [-9.5, 4.39, 11.71], [-5.16, 1.6, 11.77], [-8.58, 0.62, 12.61], [-6.05, 3.4, 12.61], [-7.52, 2.05, 13.07], [-7.11, 4.83, 13.07], [-9.37, 0.19, 14.27], [-5.26, 2.97, 14.27], [-6.02, 1.09, 15.5], [-8.61, 3.86, 15.5], [-5.26, 4.76, 16.74], [-9.37, 1.98, 16.74], [-7.11, 2.9, 17.94], [-7.52, 0.12, 17.94], [-6.05, 4.33, 18.4], [-8.58, 1.55, 18.4], [-5.18, 0.59, 19.25], [-9.45, 3.37, 19.25], [-7.01, 4.51, 20.3], [-7.62, 1.73, 20.3], [-6.14, 0.77, 21.15], [-8.48, 3.55, 21.15], [-5.08, 2.2, 21.61], [-9.55, 4.98, 21.61], [-6.93, 0.34, 22.81], [-7.7, 3.12, 22.81], [-8.46, 1.24, 24.04], [-6.17, 4.01, 24.04], [-7.7, 4.91, 25.28], [-6.93, 2.13, 25.28], [-9.55, 3.05, 26.48], [-5.08, 0.27, 26.48], [-8.48, 4.47, 26.94], [-6.16, 1.69, 26.93], [-7.58, 0.71, 27.86], [-7.02, 3.5, 27.78], [-9.46, 4.68, 28.82], [-5.18, 1.92, 28.81], [-8.58, 0.94, 29.75], [-5.96, 3.64, 29.69], [-7.44, 2.31, 30.24], [-7.2, 4.96, 30.27], [-9.24, 0.42, 31.38], [-5.02, 3.43, 31.25], [-8.27, 4.24, 32.1], [-3.87, 0.71, 7.4], [-2.9, 4.57, 8.17], [-2.26, 1.7, 8.29], [-4.77, 2.81, 9.34], [-0.08, 0.15, 9.25], [-3.61, 4.15, 9.81], [-1.34, 1.46, 9.84], [-2.69, 0.39, 10.74], [-2.16, 3.18, 10.71], [-4.62, 4.39, 11.71], [-0.28, 1.6, 11.77], [-3.71, 0.62, 12.61], [-1.17, 3.4, 12.61], [-2.64, 2.05, 13.07], [-2.24, 4.83, 13.07], [-4.49, 0.19, 14.27], [-0.39, 2.97, 14.27], [-1.14, 1.09, 15.5], [-3.74, 3.86, 15.5], [-0.39, 4.76, 16.74], [-4.49, 1.98, 16.74], [-2.24, 2.9, 17.94], [-2.64, 0.12, 17.94], [-1.17, 4.33, 18.4], [-3.71, 1.55, 18.4], [-0.31, 0.59, 19.25], [-4.57, 3.37, 19.25], [-2.13, 4.51, 20.3], [-2.75, 1.73, 20.3], [-1.27, 0.77, 21.15], [-3.61, 3.55, 21.15], [-0.2, 2.2, 21.61], [-4.67, 4.98, 21.61], [-2.05, 0.34, 22.81], [-2.83, 3.12, 22.81], [-3.58, 1.24, 24.04], [-1.3, 4.01, 24.04], [-2.83, 4.91, 25.28], [-2.05, 2.13, 25.28], [-4.67, 3.05, 26.48], [-0.2, 0.27, 26.48], [-3.61, 4.47, 26.93], [-1.26, 1.7, 26.93], [-2.7, 0.7, 27.83], [-2.15, 3.49, 27.78], [-4.61, 4.69, 28.79], [-0.3, 1.88, 28.84], [-3.72, 0.96, 29.67], [-1.14, 3.63, 29.67], [-2.61, 2.32, 30.18], [-2.37, 4.98, 30.32], [-4.52, 0.57, 31.28], [-0.28, 3.24, 31.22], [-3.51, 4.53, 32.12], [-13.63, 0.71, 7.4], [-12.65, 4.57, 8.17], [-12.02, 1.7, 8.29], [-14.52, 2.81, 9.34], [-9.83, 0.15, 9.25], [-13.36, 4.15, 9.81], [-11.09, 1.46, 9.84], [-12.44, 0.39, 10.74], [-11.92, 3.18, 10.71], [-14.38, 4.39, 11.71], [-10.03, 1.6, 11.77], [-13.46, 0.62, 12.61], [-10.92, 3.4, 12.61], [-12.39, 2.05, 13.07], [-11.99, 4.83, 13.07], [-14.24, 0.19, 14.27], [-10.14, 2.97, 14.27], [-10.89, 1.09, 15.5], [-13.49, 3.86, 15.5], [-10.14, 4.76, 16.74], [-14.24, 1.98, 16.74], [-11.99, 2.9, 17.94], [-12.39, 0.12, 17.94], [-10.92, 4.33, 18.4], [-13.46, 1.55, 18.4], [-10.06, 0.59, 19.25], [-14.32, 3.37, 19.25], [-11.88, 4.51, 20.3], [-12.5, 1.73, 20.3], [-11.02, 0.77, 21.15], [-13.36, 3.55, 21.15], [-9.96, 2.2, 21.61], [-14.43, 4.98, 21.61], [-11.8, 0.34, 22.81], [-12.58, 3.12, 22.81], [-13.33, 1.24, 24.04], [-11.05, 4.01, 24.04], [-12.58, 4.91, 25.28], [-11.8, 2.13, 25.28], [-14.43, 3.05, 26.48], [-9.96, 0.27, 26.48], [-13.35, 4.47, 26.95], [-11.03, 1.69, 26.94], [-12.47, 0.72, 27.83], [-11.89, 3.49, 27.78], [-14.36, 4.68, 28.83], [-10.04, 1.88, 28.85], [-13.46, 0.92, 29.77], [-10.84, 3.64, 29.7], [-12.37, 2.34, 30.23], [-12.03, 5.0, 30.21], [-14.1, 0.39, 31.41], [-9.95, 3.32, 31.27], [-13.2, 4.1, 32.08], [-2.38, 3.32, 46.46], [-3.48, 0.68, 45.65], [-4.53, 3.48, 45.57], [-1.34, 0.54, 43.59], [-2.4, 3.38, 43.18], [-3.46, 0.63, 42.67], [-4.02, 2.13, 40.96], [-1.41, 0.74, 40.46], [-2.45, 3.52, 39.96], [-3.01, 4.99, 38.21], [-4.05, 2.22, 37.73], [-1.47, 0.92, 37.24], [-1.95, 2.19, 35.26], [-13.98, 0.88, 35.19], [-4.12, 2.31, 34.43], [-6.04, 1.94, 46.46], [-7.14, 4.84, 45.65], [-8.19, 2.09, 45.57], [-4.99, 4.71, 43.59], [-6.06, 1.99, 43.18], [-7.11, 4.79, 42.67], [-7.68, 0.74, 40.96], [-5.07, 4.91, 40.46], [-6.11, 2.13, 39.96], [-6.66, 3.59, 38.19], [-7.7, 0.84, 37.75], [-5.12, 5.05, 37.23], [-5.62, 0.8, 35.3], [-3.01, 4.98, 35.19], [-7.77, 0.96, 34.42], [-9.7, 0.55, 46.46], [-10.8, 3.46, 45.65], [-11.85, 0.71, 45.57], [-8.65, 3.32, 43.59], [-9.72, 0.61, 43.18], [-10.77, 3.41, 42.67], [-11.33, 4.91, 40.96], [-8.72, 3.52, 40.46], [-9.77, 0.74, 39.96], [-10.3, 2.24, 38.21], [-11.36, 5.01, 37.78], [-8.76, 3.67, 37.23], [-9.32, 5.04, 35.38], [-6.73, 3.63, 35.08], [-11.43, 5.12, 34.36], [-13.35, 4.71, 46.46], [-14.45, 2.07, 45.65], [-0.87, 4.87, 45.57], [-12.31, 1.93, 43.59], [-13.38, 4.77, 43.18], [-14.43, 2.02, 42.67], [-0.36, 3.52, 40.96], [-12.38, 2.13, 40.46], [-13.43, 4.9, 39.96], [-13.99, 0.84, 38.22], [-0.39, 3.63, 37.75], [-12.41, 2.26, 37.28], [-12.92, 3.66, 35.47], [-10.34, 2.27, 35.16], [-0.4, 3.76, 34.47]], "largest_force_eV_per_A": 0.037}, "notes_on_the_results": {"warnings": ["SnNb₂O₆'s bare levels, and so the dipole, are those of its partly filled plane, and may be far from a real surface's. So may the line-up, where the crystals hardly bond."]}, "run_times": ["structure search with the learned potential PET-MAD and D3 (222 atoms): 566 s on 16 vCPUs (AMD EPYC).", "r²SCAN+rVV10 potentials and edges of a bulk crystal in our DFT code (18 atoms): 25 s on 16 vCPUs (Intel Xeon).", "HSE06 band edges of a bulk crystal in our DFT code (18 atoms): 12 s on 60 vCPUs (AMD EPYC).", "r²SCAN+rVV10 relaxation of a slab in our DFT code, 3 runs (60 to 222 atoms): 46 to 1,620 s each on 16 vCPUs (Intel Xeon).", "r²SCAN+rVV10 single point of a slab in our DFT code (222 atoms): 286 s on 60 vCPUs (Intel Xeon).", "r²SCAN+rVV10 single point of a slab in our DFT code, 2 runs (60 to 162 atoms): 24 to 213 s each on 16 vCPUs (AMD EPYC)."]}